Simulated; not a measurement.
{"material": "R3m NiS(11-20) on I4/mmm Rb₂CaH₄(001)", "family": "metals on semiconductors and insulators", "design": {"substrate": "Rb2CaH4", "film": "NiS", "fit": 1}, "method": "One abrupt interface between two stoichiometric slabs in vacuum, at 0 K, with the film strained to the substrate. Indices are on the axes of each space group's standard setting. Each crystal was relaxed beforehand in r²SCAN+rVV10 in VASP. The learned potential PET-MAD ranked its faces and endings, and with D3 chose the arrangement, and but for magnetic metals and some other magnets set the film's thinning and inner displacements and each slab's far face, which DFT holds as they are. r²SCAN+rVV10 in our DFT code (PAW, 480 eV, dipole correction) relaxed up to 6 Å on each side of the interface, and the same atoms of each slab alone, for up to three pairs of endings. The values are those of the pair with the highest work of separation less the cost of its two cuts, which is the potential's less what the bare slabs gain in DFT. Band edges are those of the unstrained bulk crystals in HSE06, plus any spin–orbit shift from r²SCAN in VASP, lined up by the atoms' potentials in each slab's middle, and followed to the interface along any field there.", "check_against_measurements": {"summary": "The barriers were compared with published measurements on 249 pairs, whatever face was measured and with a pair's two barriers related by its measured gap, and were 0.45 eV off for electrons and 0.53 for holes (root mean square), with the largest misses on wide gaps. Their differences between two substrates under one metal beat predicting none, though for electrons only narrowly without the gaps of over 5 eV, but those between two metals on one substrate didn't: they were 0.44 eV off against 0.38, though 70% of those measured at 0.2 eV or more had the right sign. The works were compared with those of 62 pairs, mostly from liquid drops on ceramics or glass and then raised by 28% (the median by which the solid metals' calculated surface energies exceed their liquids' measured surface tensions), and were 0.76 J/m² too high on average, most of all on nitrides, SiC and diamond, and their differences were worse than predicting none (1.04 against 0.54 J/m²). The dipole is unchecked. Where two metals' barriers were calculated to differ by 0.65 eV or more, the measured difference was typically a third of that, so a ranking of metals is the calculation's, and may not hold in real contacts. The 25 electron barriers that were calculated at 0.6 eV or less, with 1.5 eV or more for holes, were 0.5 eV too low on average. About a fifth of the library was added after this comparison: most of its magnets, ordered alloys and semimetals, every crystal of over 24 atoms, and those with Pr, Nd or a noble gas. Eleven electron barriers with those metals, seven of them Cr's, were then 0.77 eV off, or 0.43 without Cr on BN, which was 2.2 eV too low. Three more were stopped unfinished.", "properties": {"electron barrier": {"bar": "missed, with an error in a change of substrate of 0.63 eV, against a bar of 0.40 and 1.31 for predicting no change", "least_change_taken_as_resolved": "0.65 eV"}, "hole barrier": {"bar": "missed, with an error in a change of substrate of 0.80 eV, against a bar of 0.40 and 1.71 for predicting no change", "least_change_taken_as_resolved": "0.8 eV"}}, "failed": {"a barrier's change between two metals on one substrate": "an error of 0.44 eV, against a bar of 0.40 and 0.38 for predicting no change", "work of separation": "an error in a change of 1.04 J/m², against a bar of 0.45 and 0.54 for predicting no change"}}, "known_limit": "Against measurements of liquid metals on crystals with a gap, this method's works of separation did worse than predicting no change. They are those of ideal, clean faces, and can be many times the measured ones, above all on diamond, SiC and nitrides. Our DFT code often warns that a k-mesh, which is shifted off Γ, lacks the crystal's symmetry. For 107 bulk crystals with that warning, the HSE06 gaps were within 0.1 eV of VASP's. Its effect on the slabs is untested.", "warnings": ["Nothing tests how far the two crystals would react in time, or whether this interface could be grown. Other faces, endings or oxygen contents can give very different values."], "caution": "Some of these results are doubtful; see the notes after them.", "substrate": {"formula": "Rb2CaH4", "space_group": "I4/mmm", "lattice_lengths_A": [4.459, 4.459, 14.713], "face": "(001)", "cells_in_the_ending": 1, "outer_planes_before_relaxing": "RbH, CaH₂ at 2.3 Å", "on_the_relaxed_bare_face": "each element's outermost atom lies at a depth of 0.0 Å for H, 0.1 Å for Rb and 2.3 Å for Ca", "hse06_gap_eV": 4.43, "r2scan_rvv10_gap_without_spin_orbit_coupling_eV": 3.72, "spin_orbit_coupling_included": true, "bare_ionisation_energy_eV": 4.64, "bare_electron_affinity_eV": 0.22}, "film": {"formula": "NiS", "space_group": "R3m", "lattice_lengths_A": [9.471, 9.471, 3.118], "face": "(11-20)", "cells_in_the_ending": 1, "outer_planes_before_relaxing": "Ni, S at 0.3 Å, S at 1.9 Å, Ni at 2.2 Å", "on_the_relaxed_bare_face": "each element's outermost atom lies at a depth of 0.0 Å for S and 1.1 Å for Ni", "note": "The lattice lengths are the unstrained crystal's, and the bare levels the strained film's.", "bare_work_function_eV": 5.68}, "fit": "6 cells of NiS(11-20) on 5 of Rb₂CaH₄(001), with [0001] along [1-10], in 99.4 Å² and 213 atoms; the film is strained by +1.1% and −3.9% in the plane and +1.1% along its normal", "values": {"electron_barrier_eV": 3.33, "hole_barrier_eV": 1.09, "work_of_separation_J_per_m2": 0.52, "shortest_distance_across_A": 1.49, "interface_dipole_eV": 2.13}, "standard_errors": {}, "definitions": {"electron_barrier_eV": "The substrate's conduction edge less the Fermi level.", "hole_barrier_eV": "The Fermi level less the substrate's valence edge.", "work_of_separation_J_per_m2": "The energy to part the interface into two relaxed slabs, with the film still strained.", "shortest_distance_across_A": "The shortest distance between an atom of the substrate and one of the film.", "interface_dipole_eV": "How far joining raises the film's levels against the substrate's, from where a common vacuum level puts them."}, "search": ["the learned potential PET-MAD, with D3's dispersion, relaxed 30 placings of 3 pairs of endings, and has a work of separation of 0.57 J/m² for this one", "Rb₂CaH₄ ends, before relaxing and in one cell of its face, in RbH, CaH₂ at 2.3 Å", "NiS ends, before relaxing and in one cell of its face, in Ni, S at 0.3 Å, S at 1.9 Å, Ni at 2.2 Å"], "other_endings": ["in the same DFT with NiS ending in S, Ni at 0.3 Å, NiS at 1.6 Å, Ni at 2.8 Å, which ranks 0.33 J/m² behind: electron barrier 3.72 eV, hole barrier 0.71 eV, dipole +1.57 eV and work of separation 0.31 J/m², with a bare work function of 5.51 eV for NiS and S–H nearest across (its joined cell's furthest atom, of S, moved 0.64 Å)", "in the same DFT with NiS ending in NiS, Ni at 1.2 Å, S at 1.6 Å, which ranks 0.35 J/m² behind: electron barrier 3.79 eV, hole barrier 0.64 eV, dipole +1.40 eV and work of separation 0.24 J/m², with a bare work function of 5.40 eV for NiS and S–H nearest across (its joined cell's furthest atom, of Ni, moved 1.80 Å; less sure, for a rearranged joined cell and a rearranged bare slab)"], "bonding": "shortest distance across 1.49 Å (Ni–H, the film's atom first); contacts within 1.17 times their covalent radii and 0.7 Å of both atoms' shortest: Ni–H 1.0 per nm² at 1.49 Å, S–Rb 8.0 per nm² at 3.18–3.79 Å, Ni–Rb 3.0 per nm² at 3.54–3.77 Å", "structure": {"cell_A": [[4.459, 4.459, 0.0], [-13.377, 8.918, 0.0], [0.0, 0.0, 50.4]], "symbols": "H Rb Ca H H Rb H H Rb Ca H H Rb H H Rb Ca H H Rb H H Rb Ca H H Rb H H Rb Ca H H Rb H H Rb Ca H H Rb H H Rb Ca H H Rb H H Rb Ca H H Rb H H Rb Ca H H Rb H H Rb Ca H H Rb H H Rb Ca H H Rb H H Rb Ca H H Rb H H Rb Ca H H Rb H H Rb Ca H H Rb H H Rb Ca H H Rb H Ni S Ni S S Ni Ni S Ni S S Ni Ni S Ni S S Ni Ni S Ni S S Ni Ni S Ni S S Ni Ni S Ni S S Ni Ni S Ni S S Ni Ni S Ni S S Ni Ni S Ni S S Ni Ni S Ni S S Ni Ni S Ni S S Ni Ni S Ni S S Ni Ni S Ni S S Ni Ni S Ni S S Ni Ni S Ni S S Ni Ni S Ni S S Ni Ni S Ni S S Ni Ni S Ni S S Ni", "substrate_atoms": 105, "positions_from_the_learned_potential_A": [[-8.92, 8.91, 7.51], [-6.69, 11.14, 7.61], [-8.92, 8.92, 9.8], [-11.15, 8.92, 9.82], [-8.91, 6.69, 9.82], [-6.69, 11.15, 11.98], [-8.92, 8.92, 12.1], [-6.69, 11.15, 14.85], [-8.92, 8.92, 14.98], [-6.69, 11.15, 17.16], [-8.92, 6.69, 17.16], [-11.15, 8.92, 17.16], [-8.92, 8.92, 19.33], [-6.69, 11.15, 19.46], [-8.92, 8.92, 22.21], [-6.69, 11.15, 22.33], [-8.93, 8.92, 24.56], [-6.7, 8.93, 24.39], [-8.98, 11.2, 24.54], [-6.47, 10.68, 27.28], [-8.8, 8.88, 26.76], [-4.46, 4.45, 7.51], [-2.23, 6.68, 7.61], [-4.46, 4.46, 9.8], [-2.23, 8.92, 9.82], [0.0, 6.69, 9.82], [-2.23, 6.69, 11.98], [-4.46, 4.46, 12.1], [-2.23, 6.69, 14.85], [-4.46, 4.46, 14.98], [-2.23, 6.69, 17.16], [-0.0, 6.69, 17.16], [-2.23, 8.92, 17.16], [-4.46, 4.46, 19.33], [-2.23, 6.69, 19.46], [-4.46, 4.46, 22.21], [-2.23, 6.69, 22.33], [-4.46, 4.47, 24.52], [-2.22, 4.37, 24.38], [-4.52, 6.68, 24.32], [-2.42, 6.9, 27.49], [-4.52, 4.52, 26.77], [-4.46, 8.91, 7.51], [-6.69, 6.68, 7.61], [-4.46, 8.92, 9.8], [-6.69, 8.92, 9.82], [-4.46, 6.69, 9.82], [-6.69, 6.69, 11.98], [-4.46, 8.92, 12.1], [-6.69, 6.69, 14.85], [-4.46, 8.92, 14.98], [-6.69, 6.69, 17.16], [-4.46, 6.69, 17.16], [-6.69, 8.92, 17.16], [-4.46, 8.92, 19.33], [-6.69, 6.69, 19.46], [-4.46, 8.92, 22.21], [-6.69, 6.69, 22.33], [-4.44, 8.9, 24.46], [-6.69, 4.51, 24.33], [-8.93, 6.69, 24.38], [-6.69, 6.66, 26.58], [-4.42, 8.86, 26.65], [-8.92, 13.37, 7.51], [-11.15, 11.14, 7.61], [-0.0, 0.0, 9.8], [2.23, 4.46, 9.82], [-8.91, 11.15, 9.82], [2.23, 2.23, 11.98], [-8.92, 13.38, 12.1], [2.23, 2.23, 14.85], [0.0, 0.0, 14.98], [2.23, 2.23, 17.16], [-8.92, 11.15, 17.16], [2.23, 4.46, 17.16], [4.46, 4.46, 19.33], [2.23, 2.23, 19.46], [0.0, 0.0, 22.21], [2.23, 2.23, 22.33], [-13.37, 8.92, 24.36], [-11.2, 9.01, 24.51], [0.03, 2.18, 24.55], [2.2, 2.25, 26.84], [-0.59, 1.22, 28.64], [0.0, 4.45, 7.51], [-2.23, 2.22, 7.61], [-0.0, 4.46, 9.8], [-2.23, 4.46, 9.82], [0.0, 2.23, 9.82], [-2.23, 2.23, 11.98], [-0.0, 4.46, 12.1], [-2.23, 2.23, 14.85], [0.0, 4.46, 14.98], [-2.23, 2.23, 17.16], [-0.0, 2.23, 17.16], [-2.23, 4.46, 17.16], [-0.0, 4.46, 19.33], [-2.23, 2.23, 19.46], [0.0, 4.46, 22.21], [-2.23, 2.23, 22.33], [-0.02, 4.48, 24.58], [2.28, 4.42, 24.52], [0.08, 6.69, 24.38], [-2.46, 2.43, 26.91], [0.13, 4.38, 26.77], [-5.45, 10.11, 42.13], [-10.75, 10.23, 42.89], [-11.22, 8.59, 41.46], [-7.28, 9.68, 41.08], [-11.82, 9.01, 39.41], [-8.9, 6.77, 39.07], [-8.15, 12.02, 37.83], [-6.34, 10.83, 37.83], [-8.89, 6.78, 36.56], [-11.9, 8.97, 36.22], [-7.09, 10.1, 34.64], [-11.52, 7.9, 34.28], [-5.47, 10.89, 33.22], [-11.29, 9.42, 32.65], [-7.79, 12.23, 31.11], [-6.3, 10.64, 31.2], [-11.51, 8.83, 29.26], [-8.74, 6.4, 30.41], [-7.68, 7.88, 42.13], [-8.52, 12.46, 42.89], [-8.99, 10.82, 41.46], [-9.51, 7.45, 41.08], [-9.59, 11.24, 39.41], [-6.68, 9.0, 39.07], [-10.38, 9.79, 37.83], [-8.57, 8.6, 37.83], [-6.66, 9.01, 36.56], [-9.67, 11.2, 36.22], [-9.39, 7.86, 34.71], [-9.23, 10.02, 34.26], [-7.39, 9.06, 32.77], [-9.02, 11.88, 33.08], [-9.44, 10.25, 31.74], [-8.5, 8.47, 30.96], [-9.51, 11.5, 29.8], [-6.48, 8.66, 30.28], [-4.71, 3.42, 42.13], [-5.55, 8.0, 42.89], [-6.02, 6.36, 41.46], [-2.07, 7.45, 41.08], [-6.62, 6.78, 39.41], [-3.7, 4.54, 39.07], [-7.41, 5.33, 37.83], [-5.6, 4.14, 37.83], [-3.69, 4.55, 36.56], [-6.7, 6.74, 36.22], [-1.79, 7.9, 34.63], [-6.25, 5.77, 34.28], [-4.68, 4.35, 33.06], [-5.84, 7.62, 33.06], [-6.16, 5.86, 31.78], [-1.48, 8.1, 31.33], [-6.69, 6.57, 29.76], [-3.97, 3.9, 30.32], [2.72, 3.42, 42.13], [-2.57, 3.54, 42.89], [1.41, 6.36, 41.46], [0.9, 2.99, 41.08], [0.81, 6.78, 39.41], [3.73, 4.54, 39.07], [0.03, 5.33, 37.83], [1.83, 4.14, 37.83], [3.74, 4.55, 36.56], [0.74, 6.74, 36.22], [1.08, 3.32, 34.64], [1.11, 5.64, 34.3], [2.56, 4.17, 33.05], [-3.01, 2.98, 33.07], [1.09, 5.58, 31.73], [1.12, 3.34, 31.47], [0.34, 6.29, 29.77], [-0.15, 0.33, 29.74], [-2.48, 5.65, 42.13], [-7.78, 5.77, 42.89], [-3.79, 8.59, 41.46], [-4.3, 5.22, 41.08], [-4.39, 9.01, 39.41], [-1.47, 6.77, 39.07], [-5.18, 7.56, 37.83], [-3.37, 6.37, 37.83], [-1.46, 6.78, 36.56], [-4.47, 8.97, 36.22], [-4.07, 5.7, 34.69], [-3.98, 8.02, 34.28], [-2.54, 6.45, 33.15], [-3.62, 9.84, 33.03], [-3.89, 8.04, 31.74], [-3.81, 5.83, 31.4], [-4.41, 8.79, 29.71], [-1.53, 5.91, 30.84], [0.49, 1.19, 42.13], [-0.34, 5.77, 42.89], [-0.82, 4.13, 41.46], [3.13, 5.22, 41.08], [-1.42, 4.55, 39.41], [1.5, 2.31, 39.07], [-2.2, 3.1, 37.83], [-0.4, 1.91, 37.83], [1.51, 2.33, 36.56], [-1.49, 4.51, 36.22], [-1.14, 1.11, 34.64], [-1.11, 3.37, 34.29], [0.39, 1.89, 33.03], [-0.8, 5.21, 33.07], [-1.14, 3.35, 31.76], [-1.17, 1.15, 31.41], [-1.89, 4.04, 29.79], [-11.47, 10.73, 30.22]], "relaxed_positions_A": [[-8.92, 8.91, 7.51], [-6.69, 11.14, 7.61], [-8.92, 8.92, 9.8], [-11.15, 8.92, 9.82], [-8.91, 6.69, 9.82], [-6.69, 11.15, 11.98], [-8.92, 8.92, 12.1], [-6.69, 11.15, 14.85], [-8.92, 8.92, 14.98], [-6.69, 11.15, 17.16], [-8.92, 6.69, 17.16], [-11.15, 8.92, 17.16], [-8.92, 8.92, 19.33], [-6.69, 11.15, 19.46], [-8.92, 8.92, 22.21], [-6.69, 11.15, 22.33], [-8.93, 8.92, 24.57], [-6.7, 8.93, 24.48], [-8.97, 11.2, 24.66], [-6.46, 10.74, 27.15], [-8.86, 8.87, 26.81], [-4.46, 4.45, 7.51], [-2.23, 6.68, 7.61], [-4.46, 4.46, 9.8], [-2.23, 8.92, 9.82], [0.0, 6.69, 9.82], [-2.23, 6.69, 11.98], [-4.46, 4.46, 12.1], [-2.23, 6.69, 14.85], [-4.46, 4.46, 14.98], [-2.23, 6.69, 17.16], [0.0, 6.69, 17.16], [-2.23, 8.92, 17.16], [-4.46, 4.46, 19.33], [-2.23, 6.69, 19.46], [-4.46, 4.46, 22.21], [-2.23, 6.69, 22.33], [-4.46, 4.46, 24.5], [-2.23, 4.4, 24.46], [-4.5, 6.68, 24.41], [-2.32, 6.78, 27.22], [-4.49, 4.5, 26.79], [-4.46, 8.91, 7.51], [-6.69, 6.68, 7.61], [-4.46, 8.92, 9.8], [-6.69, 8.92, 9.82], [-4.46, 6.69, 9.82], [-6.69, 6.69, 11.98], [-4.46, 8.92, 12.1], [-6.69, 6.69, 14.85], [-4.46, 8.92, 14.98], [-6.69, 6.69, 17.16], [-4.46, 6.69, 17.16], [-6.69, 8.92, 17.16], [-4.46, 8.92, 19.33], [-6.69, 6.69, 19.46], [-4.46, 8.92, 22.21], [-6.69, 6.69, 22.33], [-4.45, 8.9, 24.46], [-6.69, 4.49, 24.42], [-8.95, 6.69, 24.47], [-6.66, 6.64, 26.54], [-4.42, 8.85, 26.69], [-8.92, 13.37, 7.51], [-11.15, 11.14, 7.61], [-0.0, 0.0, 9.8], [2.23, 4.46, 9.82], [-8.91, 11.15, 9.82], [2.23, 2.23, 11.98], [-8.92, 13.38, 12.1], [2.23, 2.23, 14.85], [0.0, 0.0, 14.98], [2.23, 2.23, 17.16], [-8.92, 11.15, 17.16], [2.23, 4.46, 17.16], [4.46, 4.46, 19.33], [2.23, 2.23, 19.46], [0.0, 0.0, 22.21], [2.23, 2.23, 22.33], [-13.38, 8.92, 24.38], [-11.2, 9.01, 24.62], [0.01, 2.19, 24.64], [2.16, 2.28, 26.83], [-0.59, 1.22, 28.68], [0.0, 4.45, 7.51], [-2.23, 2.22, 7.61], [-0.0, 4.46, 9.8], [-2.23, 4.46, 9.82], [0.0, 2.23, 9.82], [-2.23, 2.23, 11.98], [0.0, 4.46, 12.1], [-2.23, 2.23, 14.85], [0.0, 4.46, 14.98], [-2.23, 2.23, 17.16], [0.0, 2.23, 17.16], [-2.23, 4.46, 17.16], [0.0, 4.46, 19.33], [-2.23, 2.23, 19.46], [0.0, 4.46, 22.21], [-2.23, 2.23, 22.33], [-0.02, 4.48, 24.55], [2.27, 4.43, 24.63], [0.06, 6.69, 24.46], [-2.43, 2.43, 26.83], [0.03, 4.44, 26.78], [-5.47, 10.13, 42.1], [-10.76, 10.25, 42.86], [-11.23, 8.61, 41.43], [-7.29, 9.7, 41.05], [-11.84, 9.03, 39.38], [-8.92, 6.79, 39.04], [-8.16, 12.04, 37.8], [-6.35, 10.85, 37.8], [-8.9, 6.8, 36.53], [-11.91, 8.99, 36.19], [-7.14, 10.11, 34.63], [-11.54, 7.87, 34.24], [-5.49, 10.92, 33.17], [-11.15, 9.61, 32.94], [-7.8, 12.09, 30.97], [-6.3, 10.57, 31.16], [-11.51, 8.8, 29.28], [-8.66, 6.29, 30.55], [-7.7, 7.9, 42.1], [-8.53, 12.48, 42.86], [-9.0, 10.84, 41.43], [-9.52, 7.47, 41.05], [-9.61, 11.25, 39.38], [-6.69, 9.02, 39.04], [-10.39, 9.81, 37.8], [-8.58, 8.62, 37.8], [-6.67, 9.03, 36.53], [-9.68, 11.22, 36.19], [-9.42, 7.86, 34.68], [-9.29, 10.09, 34.21], [-7.41, 9.07, 32.76], [-8.99, 11.92, 33.01], [-9.37, 10.26, 31.69], [-8.48, 8.43, 30.94], [-9.53, 11.47, 29.75], [-6.46, 8.61, 30.22], [-4.72, 3.44, 42.1], [-5.56, 8.02, 42.86], [-6.03, 6.38, 41.43], [-2.09, 7.47, 41.05], [-6.63, 6.8, 39.38], [-3.72, 4.56, 39.04], [-7.42, 5.35, 37.8], [-5.61, 4.16, 37.8], [-3.7, 4.57, 36.53], [-6.71, 6.76, 36.19], [-1.83, 7.89, 34.61], [-6.26, 5.8, 34.26], [-4.68, 4.37, 33.03], [-5.87, 7.62, 32.99], [-6.22, 5.84, 31.77], [-1.45, 8.12, 31.3], [-6.67, 6.52, 29.72], [-3.93, 3.9, 30.28], [2.71, 3.44, 42.1], [-2.59, 3.56, 42.86], [1.4, 6.38, 41.43], [0.89, 3.01, 41.05], [0.8, 6.8, 39.38], [3.72, 4.56, 39.04], [0.01, 5.35, 37.8], [1.82, 4.16, 37.8], [3.73, 4.57, 36.53], [0.72, 6.76, 36.19], [1.08, 3.38, 34.63], [1.13, 5.69, 34.28], [2.59, 4.2, 33.04], [-3.01, 3.02, 33.02], [1.13, 5.61, 31.73], [1.14, 3.37, 31.45], [0.39, 6.28, 29.74], [-0.14, 0.3, 29.76], [-2.49, 5.67, 42.1], [-7.79, 5.79, 42.86], [-3.8, 8.61, 41.43], [-4.32, 5.24, 41.05], [-4.4, 9.03, 39.38], [-1.49, 6.79, 39.04], [-5.19, 7.58, 37.8], [-3.38, 6.39, 37.8], [-1.47, 6.8, 36.53], [-4.48, 8.99, 36.19], [-4.1, 5.7, 34.65], [-4.0, 8.02, 34.26], [-2.53, 6.46, 33.12], [-3.66, 9.85, 32.98], [-3.92, 8.02, 31.76], [-3.77, 5.84, 31.35], [-4.37, 8.74, 29.7], [-1.5, 5.92, 30.79], [0.48, 1.21, 42.1], [-0.36, 5.79, 42.86], [-0.83, 4.15, 41.43], [3.12, 5.24, 41.05], [-1.43, 4.57, 39.38], [1.49, 2.33, 39.04], [-2.22, 3.12, 37.8], [-0.41, 1.93, 37.8], [1.5, 2.34, 36.53], [-1.51, 4.53, 36.19], [-1.12, 1.14, 34.61], [-1.11, 3.42, 34.29], [0.42, 1.94, 33.06], [-0.78, 5.24, 33.02], [-1.11, 3.37, 31.79], [-1.1, 1.18, 31.42], [-1.83, 4.03, 29.77], [-11.46, 10.66, 30.32]], "largest_force_eV_per_A": 0.028}, "notes_on_the_results": {"warnings": ["The joined cell has rearranged, moving an atom of H in Rb₂CaH₄ by 2.3 Å and an atom of Ni in NiS by 1.6 Å, and another search could end elsewhere.", "The crystals have begun to react or mix, and the values include that. These atoms have lost at least half of their shortest bonds to their own crystal, and are bonded to the other: 1 H of Rb₂CaH₄ (from Ca to Ni).", "Alone, the slab of NiS has rearranged, moving an atom of Ni by 1.5 Å, much as in the joined cell. Its bare levels are that slab's, and the work is measured against it."]}, "run_times": ["structure search with the learned potential PET-MAD and D3 (213 atoms): 361 s on 16 vCPUs (Intel Xeon).", "r²SCAN+rVV10 potentials and edges of a bulk crystal in our DFT code (7 atoms): 9 s on 16 vCPUs (AMD EPYC).", "HSE06 band edges of a bulk crystal in our DFT code (7 atoms): 9 s on 16 vCPUs (Intel Xeon).", "r²SCAN+rVV10 relaxation of a slab in our DFT code, 7 runs (105 to 213 atoms): 111 to 2,084 s each on 16 vCPUs (Intel Xeon).", "r²SCAN+rVV10 single point of a slab in our DFT code, 7 runs (105 to 213 atoms): 89 to 1,111 s each on 16 vCPUs (Intel Xeon)."]}